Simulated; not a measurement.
{"formula": "FrPd2F5", "space_group": "Imma", "property": "magnetic ground state among collinear orders", "method": {"name": "r²SCAN", "program": "dft", "known_error": "On insulators without a U in our tests, it told rightly whether a magnet has a net moment or is an antiferromagnet in 124 of 135, missed measured ordered moments by 0.4 μB on average, and gave an order to 9 of 22 that really have none."}, "notes": ["The moments are spins alone, and a site's is that within a sphere whose radius is about 0.4 of its atom's shortest bond.", "A label such as Pd1 counts that element's sites, in the structure's order.", "The values with spin–orbit coupling rest on a further run, with no atom moved and the spins started along c. All the others leave it out.", "Nearly all the compounds of Fr from which the hull is built are copies of like elements' compounds, so a missing competing phase is likelier than usual."], "caution": "Some of these results are doubtful; see the notes after them.", "structure": {"cell": {"a": 6.586, "b": 7.98, "c": 10.771}, "sites": [["Fr", "4e", 0, 0.25, 0.6137], ["Pd", "4a", 0, 0, 0], ["Pd", "4c", 0.25, 0.25, 0.25], ["F", "4e", 0, 0.25, 0.9206], ["F", "16j", 0.248, 0.0744, 0.121]], "relaxed_in": "r²SCAN", "starting_structure": "a guess, made by putting other elements into another crystal's structure, with its cell estimated from like compounds, by learned potentials and a fit to DFT's volumes"}, "values": {"magnetic_order": "antiferromagnetic", "kind_of_order_is_decided_in_this_method": true, "net_moment_μB_per_formula_unit": 0.0, "site_moments_μB": {"Pd1": [1.35, -1.35], "F2": [0.06, -0.06]}, "with_spin_orbit": {"sizes_of_spin_moments_μB": {"Pd": {"from": 0.01, "to": 1.34}}}, "without_it_on_the_same_k_points": {"sizes_of_spin_moments_μB": {"Pd": {"from": 0.0, "to": 1.35}}}, "list_of_orders": [{"order": "the ground state's order (spins opposed in all of the Pd1–Pd1 pairs at 3.96 Å, all at 6.33 Å and none at 6.62 Å)", "energy_meV_per_magnetic_atom": -26}, {"order": "spins opposed in all of the Pd1–Pd1 pairs at 3.96 Å, half at 6.33 Å and all at 6.62 Å", "energy_meV_per_magnetic_atom": -22}, {"order": "spins opposed in all of the Pd1–Pd1 pairs at 3.96 Å, none at 6.33 Å and none at 6.62 Å", "energy_meV_per_magnetic_atom": -16.9}, {"order": "spins opposed in half of the Pd1–Pd1 pairs at 3.96 Å, half at 6.33 Å and all at 6.62 Å", "energy_meV_per_magnetic_atom": -9.1}, {"order": "parallel spins", "energy_meV_per_magnetic_atom": 0}]}, "ground_state": {"method": "r²SCAN", "program": "dft", "energy_above_hull_meV_per_atom": 0}, "notes_on_the_results": {"notes": ["By their coarse meshes of k-points, the list's energies can be several meV off.", "Spins are opposed in all of the Pd1–Pd1 pairs at 3.99 Å. The spins form alternating (011) layers, 3.2 Å apart.", "This is the lowest state found from nine collinear starts. The list's distances and energies, per magnetic atom, are from rougher runs with fewer k-points, on the structure relaxed from parallel spins. With the two compared states relaxed and with the full k-points, this state lies 30 meV per magnetic atom below parallel spins. The list leaves out further states, from −4.0 up. The atoms that count as magnetic here are half of the Pd.", "Without a U, the gap in r²SCAN of a compound with moments on an open d shell can be several times too narrow."]}}